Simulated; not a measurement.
{"material": "I4/mcm Hf₂Si(101) on Pmc2₁ AlInN₂(110) [wurtzite (10-10)]", "family": "metals on semiconductors and insulators", "design": {"substrate": "AlInN2", "film": "Hf2Si", "fit": 1}, "method": "One abrupt interface between two stoichiometric slabs in vacuum, at 0 K, with the film strained to the substrate. Indices are on the axes of each space group's standard setting. Each crystal was relaxed beforehand in r²SCAN+rVV10 in VASP. The learned potential PET-MAD ranked its faces and endings, and with D3 chose the arrangement, and but for magnetic metals and some other magnets set the film's thinning and inner displacements and each slab's far face, which DFT holds as they are. r²SCAN+rVV10 in our DFT code (PAW, 480 eV, dipole correction) relaxed up to 6 Å on each side of the interface, and the same atoms of each slab alone, for up to three pairs of endings. The values are those of the pair with the highest work of separation less the cost of its two cuts, which is the potential's less what the bare slabs gain in DFT. Band edges are those of the unstrained bulk crystals in HSE06, plus any spin–orbit shift from r²SCAN in VASP, lined up by the atoms' potentials in each slab's middle, and followed to the interface along any field there.", "check_against_measurements": {"summary": "The barriers were compared with published measurements on 249 pairs, whatever face was measured and with a pair's two barriers related by its measured gap, and were 0.45 eV off for electrons and 0.53 for holes (root mean square), with the largest misses on wide gaps. Their differences between two substrates under one metal beat predicting none, though for electrons only narrowly without the gaps of over 5 eV, but those between two metals on one substrate didn't: they were 0.44 eV off against 0.38, though 70% of those measured at 0.2 eV or more had the right sign. The works were compared with those of 62 pairs, mostly from liquid drops on ceramics or glass and then raised by 28% (the median by which the solid metals' calculated surface energies exceed their liquids' measured surface tensions), and were 0.76 J/m² too high on average, most of all on nitrides, SiC and diamond, and their differences were worse than predicting none (1.04 against 0.54 J/m²). The dipole is unchecked. Where two metals' barriers were calculated to differ by 0.65 eV or more, the measured difference was typically a third of that, so a ranking of metals is the calculation's, and may not hold in real contacts. The 25 electron barriers that were calculated at 0.6 eV or less, with 1.5 eV or more for holes, were 0.5 eV too low on average. About a fifth of the library was added after this comparison: most of its magnets, ordered alloys and semimetals, every crystal of over 24 atoms, and those with Pr, Nd or a noble gas. Eleven electron barriers with those metals, seven of them Cr's, were then 0.77 eV off, or 0.43 without Cr on BN, which was 2.2 eV too low. Three more were stopped unfinished.", "properties": {"electron barrier": {"bar": "missed, with an error in a change of substrate of 0.63 eV, against a bar of 0.40 and 1.31 for predicting no change", "least_change_taken_as_resolved": "0.65 eV"}, "hole barrier": {"bar": "missed, with an error in a change of substrate of 0.80 eV, against a bar of 0.40 and 1.71 for predicting no change", "least_change_taken_as_resolved": "0.8 eV"}}, "failed": {"a barrier's change between two metals on one substrate": "an error of 0.44 eV, against a bar of 0.40 and 0.38 for predicting no change", "work of separation": "an error in a change of 1.04 J/m², against a bar of 0.45 and 0.54 for predicting no change"}}, "known_limit": "Against measurements of liquid metals on crystals with a gap, this method's works of separation did worse than predicting no change. They are those of ideal, clean faces, and can be many times the measured ones, above all on diamond, SiC and nitrides.", "warnings": ["AlInN₂ is a small ordered cell, which stands for a crystal whose mixed atoms are usually disordered. Its gap and band edges may differ from a random one's by a few tenths of an eV.", "Nothing tests how far the two crystals would react in time, or whether this interface could be grown. Other faces, endings or oxygen contents can give very different values."], "caution": "Some of these results are doubtful; see the notes after them.", "substrate": {"formula": "AlInN2", "space_group": "Pmc2_1", "lattice_lengths_A": [3.288, 5.762, 5.368], "face": "(110)", "cells_in_the_ending": 1, "outer_planes_before_relaxing": "AlInN₂, AlInN₂ at 1.0 Å, AlInN₂ at 2.9 Å", "on_the_relaxed_bare_face": "each element's outermost atom lies at a depth of 0.0 Å for N, 0.0 Å for In and 0.3 Å for Al", "hse06_gap_eV": 2.51, "r2scan_rvv10_gap_without_spin_orbit_coupling_eV": 1.75, "spin_orbit_coupling_included": true, "bare_ionisation_energy_eV": 6.1, "bare_electron_affinity_eV": 3.59}, "film": {"formula": "Hf2Si", "space_group": "I4/mcm", "lattice_lengths_A": [6.538, 6.538, 5.157], "face": "(101)", "cells_in_the_ending": 1, "outer_planes_before_relaxing": "Hf, Si at 0.4 Å, Hf at 0.8 Å, Hf at 2.0 Å", "on_the_relaxed_bare_face": "each element's outermost atom lies at a depth of 0.0 Å for Hf and 0.2 Å for Si", "note": "The lattice lengths are the unstrained crystal's, and the bare levels the strained film's.", "bare_work_function_eV": 3.5}, "fit": "4 cells of Hf₂Si(101) on 3 of AlInN₂(110), with [010] along [1-10], in 106.8 Å² and 240 atoms; the film is strained by +1.5% and −3.3% in the plane and +0.4% along its normal", "values": {"electron_barrier_eV": 0.01, "hole_barrier_eV": 2.5, "work_of_separation_J_per_m2": 2.49, "shortest_distance_across_A": 1.88, "interface_dipole_eV": -0.1}, "standard_errors": {"electron_barrier_eV": 0.2, "hole_barrier_eV": 0.2, "interface_dipole_eV": 0.2}, "definitions": {"electron_barrier_eV": "The substrate's conduction edge less the Fermi level.", "hole_barrier_eV": "The Fermi level less the substrate's valence edge.", "work_of_separation_J_per_m2": "The energy to part the interface into two relaxed slabs, with the film still strained.", "shortest_distance_across_A": "The shortest distance between an atom of the substrate and one of the film.", "interface_dipole_eV": "How far joining raises the film's levels against the substrate's, from where a common vacuum level puts them.", "standard_errors": "Rough allowances for tied endings, a field in a slab, charge in r²SCAN's bands or a semimetal's gap on the k-mesh. They aren't statistical, and leave out the method's own error."}, "search": ["the learned potential PET-MAD, with D3's dispersion, relaxed 32 placings, and has a work of separation of 2.62 J/m² for this one", "AlInN₂ ends, before relaxing and in one cell of its face, in AlInN₂, AlInN₂ at 1.0 Å, AlInN₂ at 2.9 Å", "Hf₂Si ends, before relaxing and in one cell of its face, in Hf, Si at 0.4 Å, Hf at 0.8 Å, Hf at 2.0 Å", "AlInN₂'s indices are on its ordered cell's axes, and its (110) is the (10-10) face of its parent wurtzite"], "other_endings": [], "bonding": "shortest distance across 1.88 Å (Si–N, the film's atom first); contacts within 1.17 times their covalent radii and 0.7 Å of both atoms' shortest: Si–N 1.9 per nm² at 1.88–2.00 Å, Hf–N 6.6 per nm² at 2.08–2.71 Å, Si–In 1.9 per nm² at 2.49–2.86 Å, Si–Al 1.9 per nm² at 2.53–2.71 Å, Hf–In 4.7 per nm² at 2.73–3.18 Å, Hf–Al 4.7 per nm² at 2.76–3.28 Å", "structure": {"cell_A": [[0.0, 6.634, 0.0], [-16.105, 0.0, 0.0], [0.0, 0.0, 44.8]], "symbols": "N In Al N N Al In N N In Al N N Al In N N In Al N N Al In N N In Al N N Al In N N In Al N N Al In N N In Al N N Al In N N In Al N N Al In N N In Al N N Al In N N In Al N N Al In N N In Al N N Al In N N In Al N N Al In N N In Al N N Al In N N In Al N N Al In N N In Al N N Al In N N In Al N N Al In N N In Al N N Al In N N In Al N N Al In N N In Al N N Al In N N In Al N N Al In N N In Al N N Al In N N In Al N N Al In N Hf Si Hf Hf Si Hf Hf Si Hf Hf Si Hf Hf Si Hf Hf Si Hf Hf Si Hf Hf Si Hf Hf Si Hf Hf Si Hf Hf Si Hf Hf Si Hf Hf Si Hf Hf Si Hf Hf Si Hf Hf Si Hf Hf Si Hf Hf Si Hf Hf Si Hf Hf Si Hf Hf Si Hf Hf Si Hf Hf Si Hf Hf Si Hf", "substrate_atoms": 168, "positions_from_the_learned_potential_A": [[-5.91, 4.43, 7.14], [-7.95, 4.37, 7.17], [-7.94, 0.99, 7.44], [-6.21, 0.83, 7.13], [-8.89, 6.12, 7.87], [-10.78, 6.02, 7.94], [-10.78, 2.57, 7.93], [-8.62, 2.56, 8.1], [-5.87, 6.08, 9.86], [-8.05, 5.98, 9.93], [-8.04, 2.61, 9.98], [-6.17, 2.47, 9.99], [-8.85, 1.12, 10.76], [-10.74, 1.01, 10.84], [-10.76, 4.24, 10.86], [-8.57, 4.17, 10.93], [-5.87, 1.07, 12.7], [-8.05, 1.0, 12.74], [-8.04, 4.24, 12.78], [-6.16, 4.1, 12.86], [-8.85, 2.76, 13.62], [-10.73, 2.63, 13.7], [-10.73, 5.87, 13.74], [-8.55, 5.8, 13.78], [-5.87, 2.69, 15.55], [-8.05, 2.63, 15.59], [-8.04, 5.87, 15.64], [-6.16, 5.73, 15.71], [-8.85, 4.39, 16.48], [-10.73, 4.26, 16.55], [-10.73, 0.86, 16.6], [-8.55, 0.8, 16.64], [-5.87, 4.32, 18.41], [-8.05, 4.26, 18.45], [-8.04, 0.86, 18.49], [-6.16, 0.73, 18.57], [-8.85, 6.02, 19.33], [-10.73, 5.89, 19.41], [-10.73, 2.49, 19.45], [-8.55, 2.43, 19.49], [-5.91, 5.9, 21.25], [-8.09, 5.9, 21.32], [-8.05, 2.51, 21.37], [-6.18, 2.37, 21.45], [-8.8, 1.05, 22.29], [-10.68, 0.88, 22.32], [-10.74, 4.21, 22.35], [-8.55, 4.08, 22.47], [-5.87, 0.75, 23.98], [-8.01, 0.97, 24.27], [-8.13, 4.19, 24.33], [-6.24, 3.84, 24.51], [-8.9, 2.76, 25.34], [-10.73, 2.51, 24.87], [-11.84, 4.74, 26.21], [-8.6, 5.79, 25.38], [-0.54, 4.43, 7.14], [-2.58, 4.37, 7.17], [-2.57, 0.99, 7.44], [-0.84, 0.83, 7.13], [-3.52, 6.12, 7.87], [-5.41, 6.02, 7.94], [-5.41, 2.57, 7.93], [-3.25, 2.56, 8.1], [-0.5, 6.08, 9.86], [-2.68, 5.98, 9.93], [-2.67, 2.61, 9.98], [-0.8, 2.47, 9.99], [-3.48, 1.12, 10.76], [-5.37, 1.01, 10.84], [-5.39, 4.24, 10.86], [-3.21, 4.17, 10.93], [-0.5, 1.07, 12.7], [-2.68, 1.0, 12.74], [-2.67, 4.24, 12.78], [-0.8, 4.1, 12.86], [-3.48, 2.76, 13.62], [-5.36, 2.63, 13.7], [-5.36, 5.87, 13.74], [-3.18, 5.8, 13.78], [-0.5, 2.69, 15.55], [-2.68, 2.63, 15.59], [-2.67, 5.87, 15.64], [-0.8, 5.73, 15.71], [-3.48, 4.39, 16.48], [-5.36, 4.26, 16.55], [-5.36, 0.86, 16.6], [-3.18, 0.8, 16.64], [-0.5, 4.32, 18.41], [-2.68, 4.26, 18.45], [-2.67, 0.86, 18.49], [-0.8, 0.73, 18.57], [-3.48, 6.02, 19.33], [-5.36, 5.89, 19.41], [-5.36, 2.49, 19.45], [-3.18, 2.43, 19.49], [-0.52, 5.96, 21.24], [-2.7, 5.85, 21.28], [-2.69, 2.48, 21.3], [-0.81, 2.35, 21.41], [-3.51, 1.0, 22.13], [-5.38, 0.83, 22.17], [-5.43, 4.13, 22.35], [-3.25, 4.01, 22.33], [-0.52, 0.9, 23.98], [-2.66, 0.89, 24.02], [-2.68, 4.08, 24.14], [-0.82, 3.98, 24.16], [-3.43, 2.6, 25.11], [-5.26, 2.26, 24.84], [-5.31, 5.69, 25.33], [-3.08, 5.67, 25.01], [-11.28, 4.43, 7.14], [-13.32, 4.37, 7.17], [-13.31, 0.99, 7.44], [-11.58, 0.83, 7.13], [-14.25, 6.12, 7.87], [-0.04, 6.02, 7.94], [-0.04, 2.57, 7.93], [-13.98, 2.56, 8.1], [-11.24, 6.08, 9.86], [-13.41, 5.98, 9.93], [-13.4, 2.61, 9.98], [-11.54, 2.47, 9.99], [-14.22, 1.12, 10.76], [-0.0, 1.01, 10.84], [-0.02, 4.24, 10.86], [-13.94, 4.17, 10.93], [-11.24, 1.07, 12.7], [-13.42, 1.0, 12.74], [-13.41, 4.24, 12.78], [-11.53, 4.1, 12.86], [-14.22, 2.76, 13.62], [-16.09, 2.63, 13.7], [-16.1, 5.87, 13.74], [-13.92, 5.8, 13.78], [-11.24, 2.69, 15.55], [-13.42, 2.63, 15.59], [-13.41, 5.87, 15.64], [-11.53, 5.73, 15.71], [-14.22, 4.39, 16.48], [-16.09, 4.26, 16.55], [-16.1, 0.86, 16.6], [-13.92, 0.8, 16.64], [-11.24, 4.32, 18.41], [-13.42, 4.26, 18.45], [-13.41, 0.86, 18.49], [-11.53, 0.73, 18.57], [-14.22, 6.02, 19.33], [-16.09, 5.89, 19.41], [-16.1, 2.49, 19.45], [-13.92, 2.43, 19.49], [-11.21, 5.99, 21.28], [-13.39, 5.92, 21.28], [-13.37, 2.49, 21.33], [-11.48, 2.39, 21.48], [-14.16, 1.03, 22.25], [-16.05, 0.87, 22.18], [-0.01, 4.13, 22.18], [-13.96, 4.08, 22.24], [-11.09, 0.84, 24.21], [-13.28, 0.91, 24.24], [-13.54, 4.11, 24.05], [-11.7, 3.91, 24.23], [-14.36, 2.7, 24.99], [-0.09, 2.45, 24.88], [-0.03, 5.77, 25.03], [-13.95, 5.66, 25.19], [-1.29, 1.15, 37.67], [-11.8, 2.29, 37.53], [-14.23, 1.16, 36.96], [-15.81, 3.28, 35.81], [-2.21, 2.24, 35.37], [-12.75, 3.29, 35.02], [-14.25, 1.17, 33.74], [-0.64, 2.23, 33.37], [-15.2, 4.49, 32.96], [-12.69, 3.26, 31.72], [-15.18, 2.2, 31.33], [-1.58, 3.26, 30.95], [-15.15, 4.45, 29.74], [-13.61, 2.16, 29.3], [-0.01, 1.19, 28.92], [-1.54, 3.29, 27.72], [-11.97, 2.15, 27.3], [-14.5, 3.28, 26.98], [-5.32, 4.47, 37.67], [-15.83, 5.61, 37.53], [-2.15, 4.48, 36.96], [-3.73, 6.6, 35.81], [-6.23, 5.55, 35.37], [-0.67, 6.61, 35.02], [-2.17, 4.49, 33.74], [-4.66, 5.54, 33.37], [-3.13, 1.18, 32.96], [-0.62, 6.58, 31.73], [-3.12, 5.55, 31.34], [-5.6, 6.62, 31.0], [-3.09, 1.19, 29.61], [-1.56, 5.53, 29.36], [-4.04, 4.48, 28.92], [-5.56, 0.13, 27.92], [-0.06, 5.51, 27.52], [-2.67, 6.3, 26.93], [-9.34, 1.15, 37.67], [-3.75, 2.29, 37.53], [-6.18, 1.16, 36.96], [-7.76, 3.28, 35.81], [-10.26, 2.24, 35.37], [-4.7, 3.29, 35.02], [-6.2, 1.17, 33.74], [-8.69, 2.23, 33.37], [-7.15, 4.49, 32.96], [-4.65, 3.29, 31.77], [-7.14, 2.25, 31.33], [-9.62, 3.29, 30.91], [-7.13, 4.54, 29.67], [-5.59, 2.3, 29.4], [-8.07, 1.19, 28.94], [-9.48, 3.27, 27.5], [-3.97, 2.32, 26.98], [-6.52, 3.31, 27.04], [-13.37, 4.47, 37.67], [-7.78, 5.61, 37.53], [-10.2, 4.48, 36.96], [-11.78, 6.6, 35.81], [-14.28, 5.55, 35.37], [-8.72, 6.61, 35.02], [-10.22, 4.49, 33.74], [-12.72, 5.54, 33.37], [-11.18, 1.18, 32.96], [-8.68, 6.59, 31.67], [-11.15, 5.54, 31.31], [-13.64, 6.58, 30.94], [-11.11, 1.15, 29.63], [-9.61, 5.55, 29.11], [-12.11, 4.46, 28.99], [-13.68, 6.6, 27.45], [-7.87, 5.67, 27.09], [-10.16, 0.26, 26.5]], "relaxed_positions_A": [[-5.91, 4.43, 7.14], [-7.95, 4.37, 7.17], [-7.94, 0.99, 7.44], [-6.21, 0.83, 7.13], [-8.89, 6.12, 7.87], [-10.78, 6.02, 7.94], [-10.78, 2.57, 7.93], [-8.62, 2.56, 8.1], [-5.87, 6.08, 9.86], [-8.05, 5.98, 9.93], [-8.04, 2.61, 9.98], [-6.17, 2.47, 9.99], [-8.85, 1.12, 10.76], [-10.74, 1.01, 10.84], [-10.76, 4.24, 10.86], [-8.57, 4.17, 10.93], [-5.87, 1.07, 12.7], [-8.05, 1.0, 12.74], [-8.04, 4.24, 12.78], [-6.16, 4.1, 12.86], [-8.85, 2.76, 13.62], [-10.73, 2.63, 13.7], [-10.73, 5.87, 13.74], [-8.55, 5.8, 13.78], [-5.87, 2.69, 15.55], [-8.05, 2.63, 15.59], [-8.04, 5.87, 15.64], [-6.16, 5.73, 15.71], [-8.85, 4.39, 16.48], [-10.73, 4.26, 16.55], [-10.73, 0.86, 16.6], [-8.55, 0.8, 16.64], [-5.87, 4.32, 18.41], [-8.05, 4.26, 18.45], [-8.04, 0.86, 18.49], [-6.16, 0.73, 18.57], [-8.85, 6.02, 19.33], [-10.73, 5.89, 19.41], [-10.73, 2.49, 19.45], [-8.55, 2.43, 19.49], [-5.91, 5.9, 21.24], [-8.09, 5.91, 21.34], [-8.06, 2.51, 21.39], [-6.18, 2.37, 21.44], [-8.81, 1.05, 22.29], [-10.7, 0.88, 22.33], [-10.74, 4.2, 22.37], [-8.55, 4.09, 22.47], [-5.89, 0.75, 23.99], [-8.04, 0.97, 24.31], [-8.14, 4.2, 24.37], [-6.24, 3.85, 24.49], [-8.92, 2.77, 25.33], [-10.75, 2.48, 24.91], [-11.89, 4.8, 26.16], [-8.64, 5.8, 25.4], [-0.54, 4.43, 7.14], [-2.58, 4.37, 7.17], [-2.57, 0.99, 7.44], [-0.84, 0.83, 7.13], [-3.52, 6.12, 7.87], [-5.41, 6.02, 7.94], [-5.41, 2.57, 7.93], [-3.25, 2.56, 8.1], [-0.5, 6.08, 9.86], [-2.68, 5.98, 9.93], [-2.67, 2.61, 9.98], [-0.8, 2.47, 9.99], [-3.48, 1.12, 10.76], [-5.37, 1.01, 10.84], [-5.39, 4.24, 10.86], [-3.21, 4.17, 10.93], [-0.5, 1.07, 12.7], [-2.68, 1.0, 12.74], [-2.67, 4.24, 12.78], [-0.8, 4.1, 12.86], [-3.48, 2.76, 13.62], [-5.36, 2.63, 13.7], [-5.36, 5.87, 13.74], [-3.18, 5.8, 13.78], [-0.5, 2.69, 15.55], [-2.68, 2.63, 15.59], [-2.67, 5.87, 15.64], [-0.8, 5.73, 15.71], [-3.48, 4.39, 16.48], [-5.36, 4.26, 16.55], [-5.36, 0.86, 16.6], [-3.18, 0.8, 16.64], [-0.5, 4.32, 18.41], [-2.68, 4.26, 18.45], [-2.67, 0.86, 18.49], [-0.8, 0.73, 18.57], [-3.48, 6.02, 19.33], [-5.36, 5.89, 19.41], [-5.36, 2.49, 19.45], [-3.18, 2.43, 19.49], [-0.52, 5.94, 21.23], [-2.7, 5.84, 21.31], [-2.7, 2.46, 21.32], [-0.82, 2.32, 21.4], [-3.52, 0.99, 22.13], [-5.4, 0.83, 22.18], [-5.44, 4.13, 22.39], [-3.26, 4.0, 22.33], [-0.53, 0.85, 23.98], [-2.67, 0.88, 24.05], [-2.69, 4.06, 24.16], [-0.84, 3.92, 24.17], [-3.44, 2.59, 25.13], [-5.28, 2.25, 24.87], [-5.32, 5.68, 25.37], [-3.1, 5.66, 25.01], [-11.28, 4.43, 7.14], [-13.32, 4.37, 7.17], [-13.31, 0.99, 7.44], [-11.58, 0.83, 7.13], [-14.25, 6.12, 7.87], [-0.04, 6.02, 7.94], [-0.04, 2.57, 7.93], [-13.98, 2.56, 8.1], [-11.24, 6.08, 9.86], [-13.41, 5.98, 9.93], [-13.4, 2.61, 9.98], [-11.54, 2.47, 9.99], [-14.22, 1.12, 10.76], [-0.0, 1.01, 10.84], [-0.02, 4.24, 10.86], [-13.94, 4.17, 10.93], [-11.24, 1.07, 12.7], [-13.42, 1.0, 12.74], [-13.41, 4.24, 12.78], [-11.53, 4.1, 12.86], [-14.22, 2.76, 13.62], [-16.09, 2.63, 13.7], [-16.1, 5.87, 13.74], [-13.92, 5.8, 13.78], [-11.24, 2.69, 15.55], [-13.42, 2.63, 15.59], [-13.41, 5.87, 15.64], [-11.53, 5.73, 15.71], [-14.22, 4.39, 16.48], [-16.09, 4.26, 16.55], [-16.1, 0.86, 16.6], [-13.92, 0.8, 16.64], [-11.24, 4.32, 18.41], [-13.42, 4.26, 18.45], [-13.41, 0.86, 18.49], [-11.53, 0.73, 18.57], [-14.22, 6.02, 19.33], [-16.09, 5.89, 19.41], [-16.1, 2.49, 19.45], [-13.92, 2.43, 19.49], [-11.21, 5.98, 21.27], [-13.39, 5.92, 21.3], [-13.37, 2.47, 21.34], [-11.49, 2.38, 21.46], [-14.17, 1.02, 22.25], [-16.05, 0.85, 22.2], [-0.02, 4.1, 22.22], [-13.97, 4.05, 22.22], [-11.12, 0.84, 24.19], [-13.3, 0.89, 24.28], [-13.54, 4.07, 24.03], [-11.71, 3.87, 24.23], [-14.37, 2.68, 24.99], [-0.11, 2.39, 24.93], [-0.03, 5.71, 25.06], [-13.94, 5.62, 25.1], [-1.29, 1.21, 37.68], [-11.8, 2.35, 37.55], [-14.23, 1.22, 36.98], [-15.81, 3.33, 35.82], [-2.2, 2.29, 35.39], [-12.75, 3.34, 35.04], [-14.25, 1.23, 33.75], [-0.63, 2.28, 33.38], [-15.2, 4.55, 32.98], [-12.68, 3.32, 31.73], [-15.17, 2.25, 31.35], [-1.57, 3.31, 30.97], [-15.13, 4.49, 29.73], [-13.59, 2.22, 29.33], [0.01, 1.25, 28.93], [-1.52, 3.34, 27.72], [-11.97, 2.19, 27.31], [-14.48, 3.29, 26.97], [-5.32, 4.52, 37.68], [-15.83, 5.66, 37.55], [-2.15, 4.53, 36.98], [-3.73, 6.65, 35.82], [-6.23, 5.61, 35.39], [-0.67, 6.66, 35.04], [-2.17, 4.55, 33.75], [-4.66, 5.6, 33.38], [-3.12, 1.23, 32.98], [-0.62, 6.65, 31.73], [-3.11, 5.59, 31.35], [-5.6, 6.66, 31.01], [-3.07, 1.23, 29.6], [-1.55, 5.58, 29.37], [-4.02, 4.52, 28.92], [-5.54, 0.14, 27.95], [-0.02, 5.58, 27.55], [-2.67, 6.32, 26.93], [-9.34, 1.21, 37.68], [-3.75, 2.35, 37.55], [-6.17, 1.22, 36.98], [-7.76, 3.33, 35.82], [-10.26, 2.29, 35.39], [-4.7, 3.34, 35.04], [-6.19, 1.23, 33.75], [-8.69, 2.28, 33.38], [-7.15, 4.55, 32.98], [-4.64, 3.34, 31.76], [-7.13, 2.3, 31.36], [-9.62, 3.34, 30.94], [-7.12, 4.57, 29.69], [-5.59, 2.33, 29.41], [-8.05, 1.23, 28.96], [-9.49, 3.28, 27.51], [-3.99, 2.36, 27.04], [-6.54, 3.3, 27.08], [-13.37, 4.52, 37.68], [-7.78, 5.66, 37.55], [-10.2, 4.53, 36.98], [-11.78, 6.65, 35.82], [-14.28, 5.61, 35.39], [-8.72, 6.66, 35.04], [-10.22, 4.55, 33.75], [-12.71, 5.6, 33.38], [-11.18, 1.23, 32.98], [-8.68, 6.65, 31.69], [-11.14, 5.59, 31.32], [-13.63, 6.63, 30.94], [-11.1, 1.19, 29.66], [-9.61, 5.6, 29.15], [-12.07, 4.51, 28.98], [-13.65, 6.65, 27.59], [-7.82, 5.7, 27.09], [-10.17, 0.24, 26.62]], "largest_force_eV_per_A": 0.055}, "notes_on_the_results": {"warnings": ["The Fermi level has reached r²SCAN's own conduction band, whose carriers hold it back, so the barriers are less sure. The edges are read just behind the relaxed atoms.", "The joined cell has rearranged, moving an atom of In in AlInN₂ by 1.8 Å, and another search could end elsewhere."]}, "run_times": ["structure search with the learned potential PET-MAD and D3 (240 atoms): 508 s on 16 vCPUs (Intel Xeon).", "r²SCAN+rVV10 potentials and edges of a bulk crystal in our DFT code (8 atoms): 5 s on 16 vCPUs (AMD EPYC).", "HSE06 band edges of a bulk crystal in our DFT code (8 atoms): 9 s on 16 vCPUs (AMD EPYC).", "r²SCAN+rVV10 relaxation of a slab in our DFT code, 3 runs (72 to 240 atoms): 199 to 1,224 s each on 16 vCPUs (AMD EPYC, Intel Xeon).", "r²SCAN+rVV10 single point of a slab in our DFT code (240 atoms): 442 s on 60 vCPUs (Intel Xeon).", "r²SCAN+rVV10 single point of a slab in our DFT code, 2 runs (72 to 168 atoms): 132 to 153 s each on 16 vCPUs (AMD EPYC, Intel Xeon)."]}